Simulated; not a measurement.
{"property": "local vibrational modes of a defect", "host": "crystalline InGaZnO₄, with Ga and Zn ordered in rows", "formula": "InGaZnO4", "defect": "N on a site of O paired with a vacancy of O", "symbol": "N_O–v_O", "charge": "-1", "space_group_of_the_host": "P2/m", "series": ["Local modes of N on a site of O paired with another defect, in crystalline InGaZnO₄, with Ga and Zn ordered in rows", "Local modes of N_O–v_O in crystalline InGaZnO₄, with Ga and Zn ordered in rows, by charge", "Local modes of N_O–v_O(-1) across hosts"], "method": "Every value is calculated by DFT, and not measured, in the plane-wave PAW program VASP 6.6.1, and is in the meta-GGA r²SCAN unless it's under another method's name. The cell has 84 sites, on the lattice of r²SCAN in our DFT code, with one mean-value k-point, a cutoff of 500 eV and the PAW files Ga_d_GW, In_d, N_GW_new, O_GW_new and Zn_GW. Its charge has a uniform background, and its forces no correction for that. Each run began with a rough one in PBEsol, from neutral atoms, whose mismatch in charge can set off a BRMIX warning there. The form and spin that it starts from were the lowest at this charge in HSE06, in a search of many sites, shapes and spins in our DFT code, on an earlier build, in which this charge is stable for some Fermi levels. That leaves out states whose carrier spreads into the host's bands. Such a search misses a lower form in about 4% of cases. r²SCAN relaxed that start, and moved the light atom (N#1) by ±0.02 Å along three axes. The other force constants began as the perfect supercell's in r²SCAN, with guessed springs for new bonds. Those that a local mode needs were then calculated, by further moves along it, until at least 95% of it lay along calculated moves. That analysis is by our own code. To compare methods, the screened hybrid HSE06 and the GGAs PBEsol and RPBE were each set to relax the defect in that cell, and to move it there along the highest of those modes, up to three (only the highest of a degenerate set), allowing for a small change in their shape. All keep that one lattice. Each method's own would change its values. There is no dispersion term, spin–orbit coupling, temperature or zero-point expansion of the lattice.", "lab_check": "For modes of heavier atoms, r²SCAN passed a check against 45 measured lines in semiconductors, with none in an oxide. It found no mode for one. Its harmonic values of the rest were 2.0% off on average and 9% at worst, and its changes between defects in one host were 8% off, with the right sign in 269 of the 270 that were over 3%. HSE06 was about 2% off, and PBEsol and RPBE 3 to 4% too low. Over both H and heavier atoms, 45 isotope shifts were 4.6% off. Most of the measured lines were read in abstracts, reviews and tables, and no mode in a gap of the host's bands was among them.", "known_error": "In 95 defects in oxides, nitrides and other crystals with wide gaps, a cell of about twice this size changed local modes by 0.5% on average and 2.6% at most, but for one that relaxed otherwise. A 2×2×2 k-mesh changed those of about 120 defects by 0.2% on average and 3% at most. Harder PAW files at 950 eV changed 115 defects' modes by 0.5% on average and 7% at most. Moving every atom changed three defects' by at most 0.2%. A mode near a band's edge can count as local in one cell and not in another, and one can be missed if it's weakly localised, above all in a gap, or if it lies mostly on a displaced neighbour. Under 1,000 cm⁻¹ HSE06's values, which come from its forces, are now and then rough. ", "definitions": "A local mode here lies outside the perfect crystal's phonon bands (over 1% above their top, or in a gap and 2.5% clear of them), and has at least 30% of its kinetic energy on the light atoms and their neighbours. The defect's other atoms may have modes of their own, which are given apart, and only where they were calculated and lie over 2% above the bands. The point group is that of the atoms within about 3 Å of the defect, to 0.05 Å. Modes that it makes degenerate are given as one, at their mean, since the cell's shape and its k-points can split them, and can lower the point group too. Wavenumbers are harmonic unless they're called anharmonic, and are for each element's commonest isotope. Whether a mode shows in infrared absorption or Raman scattering isn't calculated. A light atom's force constants and own wavenumbers are with every other atom held, along its three principal axes, and aren't lines of a spectrum. Its quartiles are those of the wavenumbers among which its kinetic energy along that axis is shared once all atoms move. Inside the host's bands these are rough, since they rest mostly on the perfect crystal's force constants, and are no sharp lines. A small v is a vacancy.", "notes": ["In the search this charge was stable over less than 0.15 eV of Fermi levels in HSE06 and not stable in r²SCAN, so it may not occur in equilibrium."], "structure_in_r²SCAN": {"shape": "One N lies on a 4-fold site of O, with 2 Ga at 1.86 to 1.90 Å and 2 Zn at 1.95 to 2.04 Å. A 4-fold site of O is empty, 2.54 Å from the N. Of the host's other atoms, these have drawn together: Ga–Zn from 3.31 to 2.73 Å.", "point_group": "C1", "atoms_Å": {"N#1": "0.000 0.000 0.000", "Ga#2": "-1.512 0.881 -0.619", "Ga#3": "0.073 -1.868 -0.363", "Zn#4": "1.669 0.889 -0.474", "Zn#5": "-0.011 0.037 2.039"}, "largest_force_left_eV/Å": 0.01}, "electrons_in_r²SCAN": {"net_spin_μB": 0, "least_gap_within_one_spin_at_the_k_point_eV": 1.78, "energies_of_other_net_spins_above_it_unrelaxed_eV": {"2 μB": 1.86}}, "top_of_the_host's_phonon_bands_in_r²SCAN": "697 cm⁻¹, from the force constants of a perfect cell of 168 sites. Those lack the long-range field of the longest longitudinal optical waves, which may lie higher, or in a gap. Without that field a gap among the optical bands can also close, and a mode in it then isn't listed.", "local_modes": [{"r²SCAN_wavenumber_cm⁻¹": 759, "degeneracy": 1, "lies": "9% above the host's phonon bands", "motion": "It mainly stretches Ga#2–N#1.", "shares_of_its_kinetic_energy": {"N#1": 0.83, "Ga#2": 0.06}, "moves_for_a_longest_of_1": {"N#1": "0.68 -0.68 0.27", "Ga#2": "-0.10 0.06 -0.04", "Ga#3": "-0.01 0.05 0.00"}, "changes_of_bonds_with_those_moves": {"N#1–Ga#2": 1.09, "N#1–Ga#3": -0.69, "N#1–Zn#4": -0.22, "N#1–Zn#5": -0.27}, "isotopes_in_r²SCAN": [{"change": "¹⁵N in place of ¹⁴N at N#1", "wavenumber_cm⁻¹": 738, "shift_cm⁻¹": -21.0}], "by_method_cm⁻¹": {"r²SCAN": 759, "HSE06": 759, "PBEsol": 733, "RPBE": 754}, "methods'_range_as_%_of_their_mean": 3.5}], "light_atoms_in_r²SCAN": [{"atom": "N#1", "neighbours_Å": {"Ga#2": 1.857, "Ga#3": 1.904, "Zn#4": 1.95, "Zn#5": 2.039}, "principal_axes": [{"axis": "-0.68 0.68 -0.27", "force_constant_eV/Å²": 26.3, "own_wavenumber_cm⁻¹": 715, "quartiles_cm⁻¹": [760, 760, 760]}, {"axis": "0.68 0.72 0.09", "force_constant_eV/Å²": 19.4, "own_wavenumber_cm⁻¹": 614, "quartiles_cm⁻¹": [630, 650, 670]}, {"axis": "-0.25 0.12 0.96", "force_constant_eV/Å²": 12.1, "own_wavenumber_cm⁻¹": 484, "quartiles_cm⁻¹": [410, 510, 540]}]}], "bonds_by_method_Å": {"mean from N#1 to Ga#2 and Ga#3": {"r²SCAN": 1.88, "HSE06": 1.878, "PBEsol": 1.883, "RPBE": 1.875}}, "host_crystal": {"primitive_cell_Å": ["6.6346 0.0248 0.0275", "-1.6479 2.8543 0.0000", "1.6985 0.9806 8.6074"], "supercell_matrices": {"84 sites": [[1, 2, -1], [0, -2, -1], [-1, 2, 0]]}}, "run_times": ["r²SCAN relaxation, force constants and local modes, in VASP, in the small cell (83 atoms): 2,624 s on 16 vCPUs (Intel Xeon).", "HSE06 relaxation and displacements, in VASP, in the small cell (83 atoms): 3,541 s on 32 vCPUs (Intel Xeon).", "PBEsol relaxation and displacements, in VASP, in the small cell (83 atoms): 669 s on 16 vCPUs (AMD EPYC).", "RPBE relaxation and displacements, in VASP, in the small cell (83 atoms): 723 s on 16 vCPUs (AMD EPYC).", "r²SCAN single point at another spin, in VASP, in the small cell (83 atoms): 253 s on 16 vCPUs (Intel Xeon)."]}